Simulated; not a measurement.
{"material": "P-3m1 GeSb₄Te₇(0001) on I4/mmm OsAl₂(001)", "family": "junctions of semiconductors and insulators", "design": {"substrate": "OsAl2", "film": "GeSb4Te7", "fit": 1}, "method": "Our DFT code. r²SCAN+rVV10 with PAW at 480 eV and a dipole correction, on two stoichiometric slabs that meet at one interface, in vacuum. A metal's slab is about 12 Å thick, and another's about 18 to 22 Å, or less in the densest crystals. The learned potential PET-MAD, with D3, thins the strained film, relaxes each slab's far face, and searches the placings of a few stored endings. It moves a magnetic metal, and some other magnets, only as a whole, and those thin as a usual metal does. For up to three pairs of endings, DFT then relaxes up to 6 Å on each side of the interface, with the rest of the film rigid, and the same atoms of each slab alone. The values are those of the pair with the highest work of separation less the cost of its two cuts, which is the potential's less what the bare slabs gain in DFT. Band edges are the unstrained bulk crystals' in HSE06, plus spin–orbit shifts from r²SCAN in VASP where an element is as heavy as Cu (in a magnet, only with Se, Br, Te or I). They are lined up by the atoms' potentials in each slab's middle, and followed to the interface along any field there. Where a metal's carriers enter r²SCAN's own bands, they are read just behind the relaxed atoms. The crystals were relaxed once beforehand in VASP's r²SCAN+rVV10, and PET-MAD ranked their faces.", "check_against_measurements": {"summary": "The valence offsets were compared with published measurements on 103 pairs, whatever face was measured, and the conduction offsets on 40, many of them derived from measured gaps. They were 0.91 and 0.93 eV off (root mean square). Half of the valence offsets were within 0.38 eV, but 19 missed by over 1 eV, and the worst by 3.9 eV. Sorted afterwards, those with a face that is said to be made neutral by a partly filled plane, or with a warning of a field, did no better than predicting no change, and those with a gap of over 6 eV were about 1.2 eV off. The work and the dipole are unchecked. About a fifth of the library was added after this comparison: most of its magnets, ordered alloys and semimetals, every crystal of over 24 atoms, and those with Pr, Nd or a noble gas.", "properties": {"valence offset": {"bar": "missed, with a mean error in a change of 0.92 eV, against a bar of 0.35 and 1.76 for predicting no change", "least_change_taken_as_resolved": "0.95 eV"}, "conduction offset": {"bar": "missed, with a mean error in a change of 0.70 eV, against a bar of 0.35 and 1.42 for predicting no change", "least_change_taken_as_resolved": "0.95 eV"}}}, "known_limit": "Our DFT code often warns that a k-mesh, which is shifted off Γ, lacks the crystal's symmetry. For 107 bulk crystals with that warning, the HSE06 gaps were within 0.1 eV of VASP's. Its effect on the slabs is untested.", "no_result": "The band edges of bulk GeSb₄Te₇ couldn't be calculated, so no DFT was run on the interface. The electrons did not reach self-consistency.", "run_times": ["r²SCAN+rVV10 potentials and edges of a bulk crystal in our DFT code, 2 runs (3 to 12 atoms): 3 to 17 s each on 16 vCPUs (AMD EPYC).", "HSE06 band edges of a bulk crystal in our DFT code, 2 runs (3 to 12 atoms): 5 to 36 s each on 16 vCPUs (AMD EPYC).", "structure search with the learned potential PET-MAD and D3 (126 atoms): 240 s on 16 vCPUs (AMD EPYC)."]}